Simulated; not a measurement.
{"formula": "LiBaInSb2", "space_group": "I-4m2", "property": "effective masses", "method": {"name": "r²SCAN+rVV10 without spin–orbit coupling or phonons, as the bare bands' conductivity masses, averaged over each edge's carriers at 300 K", "program": "The DFT code and BoltzTraP2 26.3.1", "known_error": "In our tests against HSE06 with spin–orbit coupling, r²SCAN's mean masses were 8% off for the electrons of 12 semiconductors and 13% off for the holes of nine, which were mostly too light."}, "notes": ["A carrier's mass is the harmonic mean over directions.", "The distance to the next band is the least at one k-point, among the states within 0.1 eV of the edge.", "Spin–orbit coupling on its heavy atoms can change the masses markedly.", "Coordinates of k are in the reciprocal axes of the conventional cell.", "The remaining notes are on the crystal's structure and ground state.", "The ground state's two gaps alone don't show whether spin–orbit coupling has inverted the bands.", "With spin–orbit coupling a gap in r²SCAN+rVV10 is usually too narrow, unless the bands are inverted, so it needn't be nearer the real one than the gap without."], "caution": "The crystal's structure or ground state is in some doubt; see the notes after the results.", "structure": {"cell": {"a": 4.496, "c": 14.719}, "sites": [["Li", "2a", 0, 0, 0], ["Ba", "2c", 0, 0.5, 0.25], ["In", "2b", 0, 0, 0.5], ["Sb", "4f", 0, 0.5, 0.6224]], "relaxed_in": "r²SCAN+rVV10", "starting_structure": "a guess, made by putting other elements into another crystal's structure, and relaxing or resizing it with learned potentials"}, "values": {"electron_mass_mₑ": 0.26, "electron_masses_by_direction_mₑ": {"in the ab plane": 0.35, "along c": 0.17}, "electron_density_of_states_mass_mₑ": 0.69, "effective_density_of_conduction_states_at_300_K_per_cm3": 1.4e+19, "conduction_bottom_at": "near k = (0.39, 0, 1)", "distance_to_the_next_conduction_band_eV": 0.34, "hole_mass_mₑ": 0.14, "hole_masses_by_direction_mₑ": {"in the ab plane": 1.1, "along c": 0.052}, "hole_density_of_states_mass_mₑ": 0.42, "effective_density_of_valence_states_at_300_K_per_cm3": 6.7e+18, "valence_top_at": "Γ", "distance_to_the_next_valence_band_eV": 0.45}, "ground_state": {"method": "r²SCAN+rVV10", "program": "dft", "energy_above_hull_meV_per_atom": 0, "magnetic_order": "none"}, "notes_on_the_results": {"notes": ["The remaining notes are on the crystal's structure and ground state.", "An estimate puts this formula's other structure higher. It rests on a stored DFT result in the DFT code's r²SCAN, shifted by a fit to the scale of the DFT code's r²SCAN+rVV10. Only the shift depends on a structure that a learned potential relaxed.", "In r²SCAN+rVV10, a gap as narrow as this crystal's is often half the real one, or less."]}, "run_times": {"this_property": ["r²SCAN+rVV10 single point with band energies (5 atoms, 147 k-points, bands at 48 k-points): 13 s on 4 vCPUs (Intel Xeon).", "r²SCAN+rVV10 single point with band energies, 5 runs (5 atoms, 147 k-points): from 7 s (bands at 206 k-points) to 14 s (bands at 246 k-points) on 16 vCPUs (AMD EPYC), summing to 49 s.", "BoltzTraP2, band interpolation and Boltzmann transport (5 atoms, 3 bands, 719 irreducible k-points): 22 s on 4 vCPUs (AMD EPYC).", "Together these used 15 vCPU-minutes."]}}